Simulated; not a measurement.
{"formula": "Sr(BF4)(PF6)", "space_group": "P-62m", "property": "lattice thermal conductivity", "of": {"temperature_K": 300}, "method": {"name": "harmonic phonons by finite displacements in r²SCAN", "program": "Our DFT code for the forces and phonopy 4.13 for the interpolation, with our own scripts for the force constants and sums", "known_error": "In our tests of r²SCAN, 11 of 136 crystals with a measured structure had an imaginary mode, and in 7 crystals whose lowest mode was at 20i to 73i cm⁻¹, VASP's lay within 9 cm⁻¹ of it."}, "notes": ["The remaining notes are on the crystal's structure and ground state.", "The gap of a halide in r²SCAN is typically 25 to 35% too narrow, by our tests."], "caution": "Some of these results are doubtful; see the notes after them.", "structure": {"cell": {"a": 10.005, "c": 5.909}, "sites": [["Sr", "1a", 0, 0, 0], ["Sr", "2d", "1/3", "2/3", 0.5], ["B", "3g", 0.2485, 0, 0.5], ["P", "3f", 0.5589, 0, 0], ["F", "3f", 0.4006, 0, 0], ["F", "3f", 0.7199, 0, 0], ["F", "6i", 0.1685, 0, 0.3064], ["F", "6k", 0.1312, 0.3955, 0.5], ["F", "12l", 0.1329, 0.6268, 0.1942]], "relaxed_in": "r²SCAN", "starting_structure": "a guess, made by putting other elements into another crystal's structure, and relaxing or resizing it with learned potentials"}, "values": {"conductivity_W_per_m_K": null}, "ground_state": {"method": "r²SCAN", "program": "our DFT code", "energy_above_hull_meV_per_atom": 0, "magnetic_order": "none"}, "notes_on_the_results": {"notes": ["No conductivity was calculated, since the Boltzmann equation needs every phonon to be real.", "There are imaginary modes at 4 of the 4 wavevectors that were calculated. The lowest calculated mode is 45i cm⁻¹ at L. It has 100% of its kinetic energy on F. F moves furthest. So the crystal would distort at 0 K, unless zero-point motion prevents it. Heat can make such a structure stable, which harmonic phonons can't show."]}, "run_times": {"this_property": ["Our DFT code, r²SCAN single point (39 atoms, 48 k-points): 53 s on 4 vCPUs (AMD EPYC).", "Our DFT code, r²SCAN single point, 105 runs: from 19 s (39 atoms, 48 k-points) to 87 s (78 atoms, 24 k-points) on 16 vCPUs, summing to 89 min.", "Our DFT code, r²SCAN DFPT permittivity and Born charges with their ground state (39 atoms, 36 k-points, further k-points of its own for the field's response): 25 s on 16 vCPUs (AMD EPYC).", "phonopy, phonon spectrum and thermal properties from given force constants (39 atoms): 8 s on 4 vCPUs (AMD EPYC).", "phonopy, phonon density of states from given force constants (39 atoms): 4 s on 4 vCPUs (AMD EPYC).", "Together these used 24 vCPU-hours."]}}